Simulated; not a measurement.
{"material": "amorphous Al₄₇Si₄₂Ta₁₁ oxynitride with 14% N", "family": "silicate, aluminate and oxynitride glasses", "design": {"Al": 47, "Mg": 0, "Sr": 0, "La": 0, "Y": 0, "Sc": 0, "Ta": 11, "Ti": 0, "nitrogen": 14}, "nominal_atomic_percent": {"Al": 17.4, "Si": 15.55, "Ta": 4.07, "O": 54.16, "N": 8.82}, "method": "One small cell of this glass, which a learned potential quenched from the melt. r²SCAN in the DFT code relaxed the atoms without spin, in a cell whose volume the potential had set, and HSE06 was run on the result. A gap lies between a cell's highest filled and lowest empty levels at Γ, so tail and defect states count. The formation energy is from the elements' crystals and O₂ and N₂ molecules, with no correction. The quench is many orders of magnitude faster than any real melt's, and the glass has no hydrogen or pores, so a deposited film may be denser or lighter. This composition may crystallise, unmix or lose nitrogen when it is really melted.", "check_against_measurements": "None of these values has been checked against measurements.", "atoms_in_the_cell": {"Al": 14, "N": 7, "O": 42, "Si": 12, "Ta": 3}, "shows_crystalline_order": false, "formation_energy_ev_per_atom": -2.686, "r2scan_gap_ev": 3.265, "hse06_gap_ev": 4.299, "relaxation": {"converged": true, "steps": 7, "energy_change_ev": -0.149, "largest_force_left_ev_per_angstrom": 0.025}, "structure_from_the_learned_potential": {"cubic_cell_side_angstrom": 10.084, "positions_angstrom": {"Al": [[7.88, 9.066, 1.612], [2.336, 0.833, 0.465], [3.382, 3.588, 1.392], [2.692, 3.295, 4.098], [0.095, 1.976, 5.179], [0.792, 8.813, 2.523], [9.692, 6.735, 0.636], [6.158, 5.479, 7.856], [0.533, 2.335, 8.343], [1.007, 5.617, 2.579], [7.745, 3.944, 5.22], [8.462, 3.982, 2.109], [7.316, 8.173, 8.933], [7.407, 6.952, 5.903]], "N": [[6.299, 7.091, 4.37], [2.605, 6.783, 5.618], [5.596, 0.065, 4.622], [1.136, 0.267, 1.763], [6.067, 9.132, 1.941], [8.879, 2.187, 8.838], [2.801, 9.563, 6.272]], "O": [[0.438, 5.86, 4.185], [9.331, 3.42, 5.291], [1.073, 1.917, 6.657], [9.585, 5.269, 1.656], [9.332, 0.493, 4.99], [2.385, 4.412, 5.546], [4.562, 5.367, 7.082], [8.422, 0.381, 0.808], [9.501, 2.605, 2.384], [3.471, 5.14, 0.635], [9.04, 8.824, 2.996], [0.933, 7.256, 1.777], [0.99, 3.98, 8.588], [7.536, 3.7, 0.702], [6.498, 1.325, 9.45], [4.168, 7.584, 0.898], [5.574, 5.749, 2.069], [4.125, 2.719, 2.978], [6.519, 2.714, 5.233], [8.736, 7.975, 5.559], [0.24, 5.729, 6.763], [3.839, 0.042, 0.548], [2.276, 4.441, 2.788], [7.343, 4.595, 3.517], [7.187, 5.217, 6.229], [0.385, 6.533, 9.228], [3.402, 8.502, 3.75], [6.935, 7.161, 7.573], [4.477, 1.743, 7.842], [4.677, 4.994, 4.472], [6.378, 3.608, 8.453], [4.405, 2.765, 0.188], [0.978, 8.687, 4.374], [5.789, 5.94, 9.538], [1.859, 1.179, 8.857], [1.954, 2.483, 1.211], [8.227, 9.585, 8.426], [5.789, 8.831, 9.359], [1.37, 2.083, 3.874], [3.555, 2.179, 5.42], [8.581, 4.886, 8.61], [8.226, 7.702, 0.458]], "Si": [[7.906, 3.534, 9.242], [5.979, 5.6, 3.601], [5.352, 2.369, 9.073], [1.238, 5.708, 5.533], [4.753, 6.077, 0.656], [9.398, 9.046, 4.634], [8.055, 0.784, 9.378], [0.089, 5.268, 8.312], [0.819, 1.841, 2.285], [3.747, 5.501, 5.755], [4.95, 8.988, 0.603], [2.493, 8.409, 5.126]], "Ta": [[5.309, 8.616, 3.627], [2.855, 1.117, 7.041], [5.146, 1.861, 4.424]]}}, "structure_relaxed_by_dft": {"cubic_cell_side_angstrom": 10.084, "positions_angstrom": {"Al": [[7.882, 9.059, 1.621], [2.331, 0.817, 0.481], [3.361, 3.59, 1.371], [2.692, 3.28, 4.089], [0.083, 1.945, 5.184], [0.802, 8.803, 2.522], [9.704, 6.739, 0.62], [6.137, 5.488, 7.876], [0.53, 2.311, 8.356], [1.017, 5.613, 2.568], [7.729, 3.94, 5.213], [8.461, 3.989, 2.076], [7.329, 8.202, 8.919], [7.397, 6.964, 5.915]], "N": [[6.307, 7.124, 4.381], [2.603, 6.795, 5.597], [5.673, 0.098, 4.605], [1.115, 0.262, 1.759], [6.061, 9.08, 1.934], [8.884, 2.179, 8.855], [2.818, 9.554, 6.323]], "O": [[0.428, 5.84, 4.177], [9.302, 3.381, 5.296], [1.075, 1.895, 6.659], [9.605, 5.262, 1.635], [9.308, 0.471, 4.991], [2.402, 4.431, 5.522], [4.562, 5.396, 7.069], [8.391, 0.39, 0.833], [9.494, 2.616, 2.374], [3.418, 5.159, 0.642], [9.05, 8.799, 3.01], [0.951, 7.253, 1.777], [1.019, 3.949, 8.574], [7.521, 3.72, 0.683], [6.499, 1.335, 9.488], [4.127, 7.604, 0.865], [5.533, 5.81, 2.072], [4.122, 2.698, 2.98], [6.494, 2.713, 5.247], [8.762, 7.959, 5.588], [0.269, 5.71, 6.766], [3.849, 0.067, 0.572], [2.274, 4.422, 2.79], [7.327, 4.591, 3.504], [7.188, 5.221, 6.213], [0.418, 6.518, 9.221], [3.418, 8.544, 3.772], [6.955, 7.144, 7.593], [4.479, 1.694, 7.874], [4.687, 5.017, 4.45], [6.391, 3.603, 8.43], [4.417, 2.806, 0.176], [0.988, 8.684, 4.378], [5.75, 5.943, 9.543], [1.84, 1.141, 8.869], [1.937, 2.476, 1.193], [8.251, 9.599, 8.434], [5.805, 8.848, 9.357], [1.358, 2.079, 3.876], [3.527, 2.154, 5.434], [8.617, 4.873, 8.613], [8.248, 7.721, 0.45]], "Si": [[7.914, 3.531, 9.228], [5.981, 5.639, 3.583], [5.361, 2.371, 9.076], [1.246, 5.716, 5.52], [4.7, 6.092, 0.647], [9.395, 9.024, 4.638], [8.045, 0.787, 9.394], [0.125, 5.247, 8.315], [0.807, 1.839, 2.278], [3.762, 5.516, 5.734], [4.94, 8.986, 0.579], [2.506, 8.429, 5.138]], "Ta": [[5.327, 8.645, 3.618], [2.849, 1.117, 7.08], [5.133, 1.86, 4.438]]}}, "run_times": ["a learned potential's quench at 7 K/ps in LAMMPS, 4 melts to a run, 4 runs (397 atoms): 3,292 to 3,937 s each on 4 vCPUs (AMD EPYC).", "a learned potential's quench of 6 small cells in LAMMPS (81 atoms): 190 s on 4 vCPUs (AMD EPYC).", "r²SCAN relaxation, 6 runs (78 to 81 atoms): 27 to 150 s each on 16 vCPUs (AMD EPYC, Intel Xeon).", "r²SCAN single point, 6 runs (78 to 81 atoms): 6 to 14 s each on 16 vCPUs (AMD EPYC, Intel Xeon).", "HSE06 single point, 6 runs (78 to 81 atoms): 12 to 31 s each on 16 vCPUs (AMD EPYC, Intel Xeon)."]}